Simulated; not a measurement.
{"series": "The size of Hg on a site of Ga in crystals with a gap, at the charge +1", "what_changes": "the host", "about": "These values are gathered from the members' own records, and the series may have further members that aren't given here. A pair of members is compared in the methods that have both. The methods disagree on it if two put it in opposite orders, each by more than any stated margin, and it's otherwise too close to tell if one is within that margin. Signs are counted likewise. A percentage is null where the mean size is within the margin. Agreement between methods doesn't show that they're right.", "quantities": [{"quantity": "the relaxation volume with the Fermi level tied to the conduction band's edge, in Å³", "methods_and_checks": ["Plane-wave PAW DFT, from supercells' stresses, with each method on its own lattice. Against measurements, and as a share of their mean size, HSE06 missed the volumes of 12 dopants in Si, Ge, GaAs and diamond by 20% on average, the pressure shifts of 16 levels in Si, Ge, GaAs and InP by 19%, and the traceless dipoles of 6 defects in Si and diamond by 26%, with every clear sign right. Most of those levels' shifts are largely the band's own. No other host was checked, and so no oxide or nitride."], "members": [{"member": "crystalline InGaZnO4 with Ga and Zn ordered", "HSE06": 15.1, "DD-r²SCAN": 14.7, "r²SCAN": 15.1}, {"member": "wurtzite GaN", "HSE06": 16.7, "DD-r²SCAN": 16.7, "r²SCAN": 15.5}, {"member": "β-Ga2O3", "HSE06": 16.9, "DD-r²SCAN": 16.3, "r²SCAN": 16.8}], "agreement": {"margin": 0.7, "all methods": {"on_each_member's_sign": {"agree": 3, "disagree": 0}, "on_each_pair's_order": {"agree": 1, "disagree": 0, "too_close_to_tell": 2}}, "DD-r²SCAN against HSE06": {"on_each_member's_sign": {"agree": 3, "disagree": 0}, "on_each_pair's_order": {"agree": 2, "disagree": 0, "too_close_to_tell": 1}, "mean_difference": -0.333, "mean_absolute_difference_as_percent_of_the_mean_size": 2.1, "mean_absolute_difference_in_changes_between_members_as_percent_of_their_mean_size": 33.3}, "r²SCAN against HSE06": {"on_each_member's_sign": {"agree": 3, "disagree": 0}, "on_each_pair's_order": {"agree": 1, "disagree": 0, "too_close_to_tell": 2}, "mean_difference": -0.433, "mean_absolute_difference_as_percent_of_the_mean_size": 2.7, "mean_absolute_difference_in_changes_between_members_as_percent_of_their_mean_size": 66.7}}}]}